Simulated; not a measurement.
{"formula": "Fr4FeGa3S8", "space_group": "P1", "property": "magnetic ground state among collinear orders", "method": {"name": "r²SCAN+rVV10", "program": "dft", "known_error": "On insulators without a U in our tests, it told rightly whether a magnet has a net moment or is an antiferromagnet in 124 of 135, missed measured ordered moments by 0.4 μB on average, and gave an order to 9 of 22 that really have none."}, "notes": ["The moments are spins alone, and a site's is that within a sphere whose radius is about 0.4 of its atom's shortest bond.", "A label such as S2 counts that element's sites, in the structure's order.", "The values with spin–orbit coupling rest on a further run, with no atom moved and the spins started along c. All the others leave it out.", "Nearly all the compounds of Fr from which the hull is built are copies of like elements' compounds, so a missing competing phase is likelier than usual.", "Without a U, the gap in r²SCAN+rVV10 of a compound with moments on an open d shell can be several times too narrow."], "caution": "Some of these results are doubtful; see the notes after them.", "structure": {"cell": {"a": 5.867, "b": 7.235, "c": 12.099, "alpha": 86.35, "beta": 82.72, "gamma": 78.46}, "sites": [["Fr", "1a", 0, 0, 0], ["Fr", "1a", 0.1465, 0.0599, 0.3545], ["Fr", "1a", 0.5002, 0.4992, 0.5], ["Fr", "1a", 0.6461, 0.5633, 0.8534], ["Fe", "1a", 0.3248, 0.5259, 0.1755], ["Ga", "1a", 0.3215, 0.0353, 0.6784], ["Ga", "1a", 0.8223, 0.5334, 0.1781], ["Ga", "1a", 0.8242, 0.0277, 0.6758], ["S", "1a", 0.0205, 0.2711, 0.6364], ["S", "1a", 0.0262, 0.5884, 0.3172], ["S", "1a", 0.1206, 0.4711, 0.0364], ["S", "1a", 0.1254, 0.7917, 0.7174], ["S", "1a", 0.5211, 0.7699, 0.1366], ["S", "1a", 0.5253, 0.0916, 0.817], ["S", "1a", 0.6204, 0.9713, 0.5372], ["S", "1a", 0.6261, 0.2897, 0.2175]], "relaxed_in": "r²SCAN+rVV10", "starting_structure": "a guess, made by putting other elements into another crystal's structure, with its cell estimated from like compounds, by learned potentials and a fit to DFT's volumes"}, "values": {"magnetic_order": "antiferromagnetic", "kind_of_order_is_decided_in_this_method": true, "net_moment_μB_per_formula_unit": 0.0, "site_moments_μB": {"Fe": [3.61, -3.61], "S2": [0.14, -0.14], "S3": [0.14, -0.14], "S5": [0.14, -0.14], "S8": [0.14, -0.14]}, "with_spin_orbit": {"sizes_of_spin_moments_μB": {"Fe": 3.61}}, "without_it_on_the_same_k_points": {"sizes_of_spin_moments_μB": {"Fe": 3.61}}, "list_of_orders": [{"order": "the ground state's order (spins opposed in all of the Fe–Fe pairs at 5.86 Å, all at 7.24 Å and none at 12.10 Å)", "energy_meV_per_magnetic_atom": -27}, {"order": "spins opposed in all of the Fe–Fe pairs at 5.86 Å, all at 7.24 Å and all at 12.10 Å", "energy_meV_per_magnetic_atom": -27}, {"order": "spins opposed in all of the Fe–Fe pairs at 5.86 Å, none at 7.24 Å and none at 12.10 Å", "energy_meV_per_magnetic_atom": -26}, {"order": "spins opposed in all of the Fe–Fe pairs at 5.86 Å, none at 7.24 Å and all at 12.10 Å", "energy_meV_per_magnetic_atom": -26}, {"order": "parallel spins", "energy_meV_per_magnetic_atom": 0}]}, "ground_state": {"method": "r²SCAN+rVV10", "program": "dft", "energy_above_hull_meV_per_atom": 24}, "notes_on_the_results": {"notes": ["By their coarse meshes of k-points, the list's energies can be several meV off.", "Spins are opposed in all of the Fe–Fe pairs at 5.87 Å and in all at 7.23 Å. The spins form alternating (110) layers, 4.9 Å apart.", "This is the lowest state found from nine collinear starts. The list's distances and energies, per Fe, are from rougher runs with fewer k-points, on the structure relaxed from parallel spins. With the two compared states relaxed and with the full k-points, this state lies 27 meV per Fe below parallel spins. The list leaves out further states, from −2.1 up."]}}